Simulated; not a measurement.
{"subject": "Segregation of Ta to the Σ11 (113)[1-10] symmetric tilt boundary of Ir (fcc)", "series": ["Guests at the Σ11 (113)[1-10] symmetric tilt boundary of Ir (fcc), in which the guest changes", "Ta at the grain boundaries of Ir (fcc), in which the boundary changes", "Ta at the Σ11 (113)[1-10] symmetric tilt boundary of fcc metals, in which the host changes"], "method": "Plane-wave PAW r²SCAN, at a cutoff of 570 eV, with no spin–orbit coupling, zero-point energy or entropy. The periodic cell has 154 sites and one guest for every 0.86 nm² of the boundary, 9.0 Å from its images. Its size is fixed, and its second boundary, whose atoms are held, is 12.9 Å away. The learned potential PET-MAD proposed forms at the boundary from 19 starts. r²SCAN relaxed 4 of those forms, mostly the likeliest to be lowest. The perfect crystal, in a cell of 108 sites, was searched likewise. The starts had the guest both on sites and in holes, and an atom that it replaces goes to the perfect crystal. A guest beside a vacancy wasn't tried, and a large one may lie lower there. Relaxations ran to 0.015 eV/Å, looser than the program's default, on 4 k-points with a Gaussian smearing of 0.25 eV. Each energy is a single point on 28 k-points, at a smearing of 0.15 eV, with a search for lower electronic states, extrapolated to no smearing. In those the program solves a few k-points and interpolates to the rest, which isn't its default, and the search's trials take a coarser mesh. The other cells' meshes are about as dense. The other methods are such single points on r²SCAN's lowest structures, scaled to their own volume of Ir: PBEsol (330 eV, lengths × 0.9959) and RPBE (330 eV, lengths × 1.011). Neighbours are an element's atoms up to 1.25 times as far as its nearest. A segregation energy is a form's energy less that of the guest's lowest form in the perfect crystal, so a negative one means that the boundary binds it. Whether the guest would dissolve or precipitate isn't tested.", "known_errors": "In our tests on 14 cases in metals, twice the area moved the lowest segregation energy by 0.04 eV on average (6% of the mean size, and at most 0.20 eV), and the change in the work of separation by 0.05 eV on average (5% of the mean size, and at most 0.39 eV). Harder searches on other potentials found a form over 0.05 eV lower, in the bulk or at the boundary, in none of 40 random cases, and on the faces in 1 of 40.", "lab_check": "This sort missed its lab check, of segregation energies in metals. Differences between guests' enthalpies in one metal were off by 0.43 eV, or 139% of their measured size. The median of three of our higher-energy boundaries stood for a polycrystal. Ours is the lowest site's energy at 0 K, while a measurement is made hot, and averages over many sites.", "clean_boundary": {"method": "r²SCAN", "crystal": "fcc", "sigma": 11, "disorientation_deg": 50.48, "energy_J_m2": 0.605, "excess_volume_A": 0.13, "work_of_separation_J_m2": 5.66, "roomiest_hole_radius_A": 2.08, "roomiest_hole_radius_in_the_bulk_A": 1.92, "repeat_in_coincidence_cells": 1, "found_by": "A search of 2,755 trials on interatomic potentials, ranked by the learned PET-MAD, varied the grains' slide, the boundary's number of atoms and its repeat, at the crystal's composition. r²SCAN relaxed the lowest candidates, and this is the lowest of those that ended soundly, or the simplest that ties with it."}, "in_the_perfect_crystal": [{"form": "in place of Ir", "r²SCAN": {"site_without_the_guest": {"neighbours": "12 Ir at a mean 2.72 Å", "Voronoi_volume_A3": 14.2}, "guest_to_neighbours_A": {"Ir": [2.72, 2.72, 2.72, 2.72, 2.72, 2.72, 2.72, 2.72, 2.72, 2.72, 2.72, 2.72]}, "guest_Voronoi_volume_A3": 14.2, "largest_move_of_the_host_A": 0.03, "guest_Bader_charge_e": 1.77}}], "at_the_boundary": [{"form": "in place of Ir, on the plane (the roomiest site)", "such_places_per_nm2": 8.16, "r²SCAN": {"site_without_the_guest": {"neighbours": "12 Ir at a mean 2.75 Å", "Voronoi_volume_A3": 15.0}, "guest_to_neighbours_A": {"Ir": [2.73, 2.73, 2.73, 2.73, 2.73, 2.74, 2.76, 2.77, 2.78, 2.79, 2.79, 2.79]}, "guest_Voronoi_volume_A3": 15.1, "largest_move_of_the_host_A": 0.04, "guest_Bader_charge_e": 1.77, "segregation_energy_eV": -0.07}}, {"form": "in place of Ir, 2.3 Å from the plane", "such_places_per_nm2": 16.32, "r²SCAN": {"site_without_the_guest": {"neighbours": "12 Ir at a mean 2.72 Å", "Voronoi_volume_A3": 14.3}, "guest_to_neighbours_A": {"Ir": [2.66, 2.67, 2.67, 2.72, 2.72, 2.74, 2.74, 2.75, 2.75, 2.76, 2.76, 2.76]}, "guest_Voronoi_volume_A3": 14.3, "largest_move_of_the_host_A": 0.04, "guest_Bader_charge_e": 1.76, "segregation_energy_eV": -0.04}}, {"form": "in place of Ir, 1.3 Å from the plane", "such_places_per_nm2": 16.32, "r²SCAN": {"site_without_the_guest": {"neighbours": "11 Ir at a mean 2.70 Å", "Voronoi_volume_A3": 14.6}, "guest_to_neighbours_A": {"Ir": [2.55, 2.69, 2.69, 2.69, 2.71, 2.71, 2.72, 2.72, 2.76, 2.77, 2.8]}, "guest_Voronoi_volume_A3": 14.7, "largest_move_of_the_host_A": 0.04, "guest_Bader_charge_e": 1.76, "segregation_energy_eV": 0.03}}, {"form": "in place of Ir, 3.6 Å from the plane (the tightest site)", "such_places_per_nm2": 16.32, "r²SCAN": {"site_without_the_guest": {"neighbours": "12 Ir at a mean 2.71 Å", "Voronoi_volume_A3": 14.1}, "guest_to_neighbours_A": {"Ir": [2.68, 2.68, 2.71, 2.71, 2.71, 2.72, 2.72, 2.73, 2.73, 2.73, 2.74, 2.74]}, "guest_Voronoi_volume_A3": 14.2, "largest_move_of_the_host_A": 0.04, "guest_Bader_charge_e": 1.76, "segregation_energy_eV": 0.07}}], "lowest_form": {"segregation_energy_eV": {"r²SCAN": -0.07, "PBEsol": -0.1, "RPBE": -0.08}, "agreement": "The methods agree on the sign. In r²SCAN, PBEsol and RPBE the boundary binds the guest. They span 0.03 eV, or 30% of the largest."}, "cohesion": {"method": "The cell is parted at the weakest cut that was found for the clean boundary (others may be as weak) by 13 Å of vacuum, with a dipole correction, and relaxed. The change in the work of separation is the guest's energy on the faces less that in its lowest form at the boundary (Rice and Wang's measure), so a positive one strengthens it and a negative one embrittles it. This is ideal brittle parting, with no plasticity, and it matters only as far as the guest gathers there. r²SCAN relaxed 3 of the potential's forms on the faces.", "lab_check": "This sort passed its lab check, of the sign of a guest's effect on cohesion in metals. Most of those measurements are loose, and the size of the change is unchecked.", "with_the_guest_in_its_lowest_form_on_or_just_under_either_face": {"form": "in place of Ir, 2.1 Å beneath the outermost plane of a face", "r²SCAN": {"site_without_the_guest": {"neighbours": "12 Ir at a mean 2.70 Å", "Voronoi_volume_A3": 13.9}, "guest_to_neighbours_A": {"Ir": [2.59, 2.59, 2.7, 2.7, 2.7, 2.71, 2.71, 2.73, 2.74, 2.76, 2.76, 2.8]}, "guest_Voronoi_volume_A3": 14.0, "largest_move_of_the_host_A": 0.06, "guest_Bader_charge_e": 1.78, "change_in_work_function_eV": -0.06, "segregation_energy_eV": -0.03}, "change_in_work_of_separation_eV_per_guest": {"r²SCAN": 0.04, "PBEsol": 0.06, "RPBE": 0.04}, "at_this_coverage": {"r²SCAN": {"J_m2": 0.01, "percent_of_the_clean_work": 0.1}}, "agreement": "In PBEsol it raises the work of separation of the boundary. In r²SCAN and RPBE the value is within 0.05 eV of zero. They span 0.02 eV, or 33% of the largest."}, "with_the_guest_left_where_that_cut_finds_it": {"form": "in place of Ir, in the outermost plane of a face", "r²SCAN": {"site_without_the_guest": {"neighbours": "7 Ir at a mean 2.64 Å"}, "guest_to_neighbours_A": {"Ir": [2.6, 2.6, 2.61, 2.68, 2.68, 2.77, 2.77]}, "largest_move_of_the_host_A": 0.07, "guest_Bader_charge_e": 1.54, "change_in_work_function_eV": -0.31, "segregation_energy_eV": 0.63}, "change_in_work_of_separation_eV_per_guest": {"r²SCAN": 0.7, "PBEsol": 0.6, "RPBE": 0.74}, "at_this_coverage": {"r²SCAN": {"J_m2": 0.13, "percent_of_the_clean_work": 2.3}}, "agreement": "The methods agree on the sign. In r²SCAN, PBEsol and RPBE it raises the work of this parting, which isn't the easiest. They span 0.14 eV, or 19% of the largest."}}, "structure": {"about": "The lowest form at the boundary, relaxed in r²SCAN, in Å, from the guest outwards. The boundary is normal to z.", "cell": [[9.516, -4.509, 0.0], [0.0, 9.017, 0.0], [0.0, 0.0, 25.764]], "atoms": "Ta 0.00 0.00 0.00; Ir 1.35 -0.39 -2.34; Ir 1.36 -0.39 2.34; Ir 2.73 0.06 0.00; Ir -2.73 0.06 0.00; Ir -1.36 -0.39 2.34; Ir -1.36 -0.39 -2.34; Ir 0.00 -2.44 -1.29; Ir 0.00 -2.45 1.29; Ir -1.34 2.07 1.29; Ir 1.34 2.07 -1.29; Ir 1.34 2.07 1.29; Ir -1.35 2.07 -1.29; Ir 2.71 -2.42 -1.29; Ir 2.71 -2.43 1.29; Ir -2.71 -2.43 1.29; Ir -2.71 -2.42 -1.29; Ir 0.00 1.65 3.56; Ir 0.00 1.65 -3.56; Ir 1.36 -4.47 0.00; Ir 4.07 -0.39 -2.35; Ir 4.07 -0.39 2.34; Ir -4.08 -0.39 2.34; Ir 0.00 4.08 2.37; Ir -4.08 -0.39 -2.35; Ir 0.00 4.08 -2.37; Ir -1.36 4.55 0.00; Ir 4.07 2.08 -1.29; Ir -4.07 2.07 1.29; Ir 4.07 2.08 1.29; Ir -4.08 2.08 -1.29; Ir 1.36 -2.85 -3.56; Ir 1.36 -2.85 3.56; Ir -1.36 -2.85 -3.56; Ir -1.36 -2.85 3.56; Ir 0.00 -0.79 -4.70; Ir 0.00 -0.79 4.70; Ir 2.71 1.66 3.56; Ir 2.71 1.66 -3.56; Ir -2.72 1.66 3.56; Ir -2.72 1.66 -3.56; Ir -2.74 4.14 2.36; Ir -2.74 4.14 -2.36; Ir 2.73 -0.80 4.72; Ir 2.73 -0.80 -4.72; Ir -2.74 -0.80 -4.72; Ir -2.74 -0.80 4.72; Ir 4.04 -4.47 0.00; Ir 2.73 -4.88 -2.36; Ir 2.73 -4.88 2.36; Ir -4.05 4.55 0.00; Ir 4.08 -2.85 -3.55; Ir 4.08 -2.85 3.56; Ir 1.36 3.71 4.70; Ir 1.36 3.71 -4.70; Ir -1.36 3.71 4.70; Ir -1.36 3.71 -4.70; Ir 1.36 1.25 -5.87; Ir 1.36 1.25 5.87; Ir -1.36 1.25 5.87; Ir -1.36 1.25 -5.87; Ir 0.00 -3.26 -5.86; Ir 0.00 -3.26 5.86; Ir -4.08 3.71 4.70; Ir 2.71 -3.26 -5.87; Ir -4.08 3.71 -4.70; Ir 2.72 -3.26 5.87; Ir 1.36 -1.21 7.02; Ir -1.36 -1.21 -7.02; Ir 1.36 -1.21 -7.02; Ir -1.36 -1.21 7.02; Ir 4.08 1.25 -5.87; Ir 4.08 1.25 5.87; Ir -4.08 1.25 5.87; Ir -4.08 1.25 -5.87; Ir 0.00 3.30 7.02; Ir 0.00 3.30 -7.02; Ir 4.08 -5.31 -4.70; Ir 4.08 -5.31 4.70; Ir -4.08 6.17 3.56; Ir -4.08 6.17 -3.56; Ir 4.08 -1.21 -7.02; Ir -4.08 -1.21 7.02; Ir 4.08 -1.21 7.02; Ir -4.08 -1.21 -7.02; Ir -2.72 3.30 7.02; Ir -2.72 3.30 -7.02; Ir 0.00 0.83 8.19; Ir 0.00 0.84 -8.19; Ir -2.72 5.76 5.87; Ir -2.72 5.76 -5.87; Ir 2.71 0.84 -8.19; Ir 2.72 0.84 8.19; Ir -2.72 0.84 8.19; Ir -2.72 0.84 -8.19; Ir 1.36 -3.67 -8.19; Ir -1.36 -3.67 -8.19; Ir -1.36 -3.67 8.19; Ir 1.36 -3.67 8.19; Ir 2.72 -5.72 7.02; Ir 2.72 -5.72 -7.02; Ir 0.00 -1.62 9.33; Ir 0.00 -1.62 -9.33; Ir 2.71 -1.62 -9.33; Ir 2.72 -1.62 9.33; Ir -2.72 -1.62 9.33; Ir -2.72 -1.62 -9.33; Ir 1.36 2.89 9.33; Ir -1.36 2.89 9.33; Ir 1.36 2.89 -9.33; Ir -1.36 2.89 -9.33; Ir 4.07 -3.67 -8.19; Ir 4.08 -3.67 8.19; Ir -4.08 2.89 9.33; Ir -4.09 2.89 -9.33; Ir -4.08 5.34 8.19; Ir -4.08 5.34 -8.19; Ir 1.36 0.43 -10.54; Ir -1.36 0.43 -10.54; Ir 1.36 0.43 10.54; Ir -1.36 0.43 10.54; Ir 0.00 -4.08 10.54; Ir 0.00 -4.08 -10.54; Ir -4.08 0.43 -10.54; Ir 4.08 0.43 -10.54; Ir 4.08 0.43 10.54; Ir -4.08 0.43 10.54; Ir 2.72 -4.08 -10.54; Ir 2.72 -4.08 10.54; Ir 1.36 -2.03 -11.59; Ir 1.36 -2.03 11.59; Ir -1.36 -2.03 -11.59; Ir -1.36 -2.03 11.59; Ir 0.00 2.47 -11.59; Ir 0.00 2.47 11.59; Ir 4.08 -6.12 -9.33; Ir 4.08 -6.12 9.33; Ir -2.72 4.94 -10.54; Ir -2.72 4.94 10.54; Ir 2.72 2.47 -11.59; Ir 2.72 2.47 11.59; Ir -2.72 2.47 -11.59; Ir -2.72 2.47 11.59; Ir 4.08 -2.03 -11.59; Ir 4.08 -2.03 11.59; Ir -4.08 -2.03 -11.59; Ir -4.08 -2.03 11.59; Ir 0.00 0.00 -12.88; Ir 2.72 0.00 -12.88; Ir -2.72 0.00 -12.88; Ir -1.36 4.50 -12.88; Ir 1.36 -4.51 -12.88; Ir -4.08 4.50 -12.88; Ir 4.08 -4.51 -12.88"}, "run_times": ["relaxations with the learned potential PET-MAD, which propose the guest's sites, 3 runs (108 to 154 atoms): 87 to 374 s each on 16 vCPUs (AMD EPYC).", "r²SCAN relaxation, 4 runs (108 to 109 atoms): 135 to 554 s each on 8 vCPUs (AMD EPYC).", "r²SCAN single point, with a search for lower electronic states, in the DFT code (108 atoms): 302 s on 16 vCPUs (AMD EPYC).", "r²SCAN single point, with a search for lower electronic states, in the DFT code, 6 runs (108 to 154 atoms): 43 to 114 s each on one H200.", "PBEsol stresses of the perfect crystal, for its lattice, in the DFT code (1 atoms): 5 s on 16 vCPUs (AMD EPYC).", "PBEsol single point, with a search for lower electronic states, in the DFT code, 2 runs (108 atoms): 139 to 247 s each on 8 vCPUs (AMD EPYC).", "RPBE stresses of the perfect crystal, for its lattice, in the DFT code (1 atoms): 5 s on 16 vCPUs (AMD EPYC).", "RPBE single point, with a search for lower electronic states, in the DFT code, 2 runs (108 atoms): 145 to 292 s each on 8 vCPUs (AMD EPYC).", "r²SCAN relaxation (154 atoms): 15 s on one H100.", "r²SCAN relaxation, 10 runs (154 atoms): 12 to 18 s each on one H200.", "r²SCAN single point, with a search for lower electronic states, in the DFT code, 4 runs (154 atoms): 69 to 137 s each on one H100.", "PBEsol single point, with a search for lower electronic states, in the DFT code, 4 runs (154 atoms): 24 to 42 s each on one H200.", "PBEsol single point, with a search for lower electronic states, in the DFT code (154 atoms): 652 s on 16 vCPUs (AMD EPYC).", "RPBE single point, with a search for lower electronic states, in the DFT code, 3 runs (154 atoms): 25 to 35 s each on one H200.", "RPBE single point, with a search for lower electronic states, in the DFT code (154 atoms): 777 s on 16 vCPUs (AMD EPYC).", "RPBE single point, with a search for lower electronic states, in the DFT code (154 atoms): 33 s on one H100."]}